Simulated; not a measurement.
{"title": "Ordered monolayers of R–SH (R = phenyl) on bare Co(0001)", "method": "Plane-wave PAW DFT in VASP 6.6.1, at 0 K with no vibrations. rev-vdW-DF2 relaxed the structures, and r²SCAN+rVV10, optB88-vdW and BEEF-vdW are single points on those. The three vdW-DFs use VASP's recommended PAW datasets at 500 eV, and r²SCAN+rVV10 harder ones at 600 eV. The single points have real-space projectors, a dipole correction and on a metal a finer mesh of k-points than the relaxations. Smearing is Gaussian, of 0.15 eV on a metal and otherwise 0.03, and energies are extrapolated to none. At each density, rigid molecules with extended chains were packed from random starts, the learned potential PET-MAD-S with D3 relaxed and varied the best of those, and DFT relaxed the lowest few. The free molecule is the lowest of up to four conformers, with its chain extended. Further searches started with a ring lying flat on the face, and at each density also with an upright molecule beside it. That one had to stay bound to the face. The face is a ferromagnet, with collinear spins.", "known_errors": "This kind of calculation missed our marks against measured monolayers, each of which was compared at its measured density, or else at the one with the lowest energy per molecule. For 33 layers the change of work function was off by 0.5 to 0.6 eV (69 to 87%, by the functional), mostly too negative, which is about as poor as guessing one value. Only 8 of those were measured from a clean face, and there rev-vdW-DF2 was off by 0.4 eV (56%). The tilts of 22 were off by 23° (109%), mostly too large. The thicknesses of 13 were off by 18%, and the densities of 18 by 19%, both mostly too small. The energies are unchecked. A second, harder search of 55 random layers found a packing over 0.1 eV lower for 3 of them, by up to 0.3 eV (16%). It moved their changes of work function, which depend strongly on the packing, by about 0.14 eV (12%) on average, and by up to 1.6 eV. Finer k-points moved 16 layers' energies by at most 0.02 eV (0.3% on average). The layer is a perfect crystal with at most three molecules in its cell, on a flat face. So small a cell can space the heads unevenly, which overstates a layer's crowding. A real layer has disordered chains, domains and pinholes, and may rebuild the face, as thiolates do on Cu, Ag and Au by binding adatoms. The search started from the stated form of the head, with acidic protons free to move, so another form may be lower. No barrier to forming the layer, or to its falling apart, was calculated. The energies leave out the entropy that a gas loses on binding, and any solvent, so they don't by themselves say which density forms. ", "face": {"name": "bare Co(0001)", "made": "The slab was cut from the bulk crystal, with 4 atomic layers. The lowest 2 are held at the bulk's places. It keeps the lattice constants of r²SCAN+rVV10, and was relaxed again in each layer's own cell."}, "molecule": {"formula": "C₆H₆S", "smiles": "Sc1ccccc1", "R": "phenyl"}, "equation": "R–SH → RS* + ½ H₂", "notation": "* marks what is on the face, and a negative energy is downhill from the clean face and the gas. A tilt is from the face's normal, and the thickness runs from the clean face's highest atom to each molecule's highest, both other than H, and is averaged over the cell's molecules. The change of work function is that of the vacuum level over the face, against that under the slab. The change of moment is the whole cell's spin less the clean slab's, and is uncertain by about 0.2 μB, a third of a thiolate's.", "layers": [{"molecules_per_nm²": 4.76, "area_per_molecule_Å²": 21.0, "molecules_in_the_cell": 2, "k_points": "7×7, and 5×5 in r²SCAN+rVV10", "energy_of_the_equation_per_molecule_eV": {"rev-vdW-DF2": -1.95, "r²SCAN+rVV10": -1.98, "optB88-vdW": -2.0, "BEEF-vdW": -1.35}, "energy_per_area_in_rev-vdW-DF2_eV_per_nm²": -9.3, "change_of_work_function_eV": {"rev-vdW-DF2": -1.91, "r²SCAN+rVV10": -1.97, "optB88-vdW": -1.88, "BEEF-vdW": -1.7}, "change_of_moment_per_molecule_μB": {"rev-vdW-DF2": -0.7, "r²SCAN+rVV10": 0.0, "optB88-vdW": -0.7, "BEEF-vdW": -0.5}, "work_function_of_the_clean_slab_eV": {"rev-vdW-DF2": 5.23, "r²SCAN+rVV10": 5.11, "optB88-vdW": 5.24, "BEEF-vdW": 5.14}, "tilt_of_each_tail_degrees": [18, 19], "thickness_Å": 6.0, "each_molecule's_bonds_to_the_face_Å": ["S–Co 2.18, S–Co 2.18, S–Co 2.28", "S–Co 2.17, S–Co 2.21, S–Co 2.26"], "packings_relaxed_with_the_potential": 66, "DFT's_other_packings_above_it_eV_per_molecule": [0.01, 0.01, 0.16]}, {"molecules_per_nm²": 3.81, "area_per_molecule_Å²": 26.3, "molecules_in_the_cell": 2, "k_points": "5×7, and 4×5 in r²SCAN+rVV10", "energy_of_the_equation_per_molecule_eV": {"rev-vdW-DF2": -2.14, "r²SCAN+rVV10": -2.0, "optB88-vdW": -1.99, "BEEF-vdW": -1.08}, "energy_per_area_in_rev-vdW-DF2_eV_per_nm²": -8.1, "change_of_work_function_eV": {"rev-vdW-DF2": -1.67, "r²SCAN+rVV10": -1.74, "optB88-vdW": -1.63, "BEEF-vdW": -1.47}, "change_of_moment_per_molecule_μB": {"rev-vdW-DF2": -1.3, "r²SCAN+rVV10": -0.3, "optB88-vdW": -1.3, "BEEF-vdW": -1.0}, "work_function_of_the_clean_slab_eV": {"rev-vdW-DF2": 5.23, "r²SCAN+rVV10": 5.11, "optB88-vdW": 5.24, "BEEF-vdW": 5.14}, "tilt_of_each_tail_degrees": [87, 12], "thickness_Å": 4.1, "each_molecule's_bonds_to_the_face_Å": ["C–Co 2.08, C–Co 2.09, C–Co 2.10, C–Co 2.11, C–Co 2.14, C–Co 2.17, S–Co 2.24, S–Co 2.32, S–Co 2.82", "S–Co 2.20, S–Co 2.21, S–Co 2.30"], "packings_relaxed_with_the_potential": 70, "DFT's_other_packings_above_it_eV_per_molecule": [0.11, 0.13, 0.14], "doubts": ["Some of these results are doubtful; see the notes after them."], "notes_on_the_results": {"doubts": ["A ring has leant over, and binds the metal through its own carbons, so its values are unlike an upright layer's, which in BEEF-vdW is often the lower."]}}, {"molecules_per_nm²": 3.17, "area_per_molecule_Å²": 31.5, "molecules_in_the_cell": 2, "k_points": "5×6, and 4×4 in r²SCAN+rVV10", "energy_of_the_equation_per_molecule_eV": {"rev-vdW-DF2": -2.45, "r²SCAN+rVV10": -2.47, "optB88-vdW": -2.3, "BEEF-vdW": -1.43}, "energy_per_area_in_rev-vdW-DF2_eV_per_nm²": -7.8, "change_of_work_function_eV": {"rev-vdW-DF2": -1.52, "r²SCAN+rVV10": -1.64, "optB88-vdW": -1.49, "BEEF-vdW": -1.33}, "change_of_moment_per_molecule_μB": {"rev-vdW-DF2": -1.0, "r²SCAN+rVV10": -0.1, "optB88-vdW": -1.0, "BEEF-vdW": -0.9}, "work_function_of_the_clean_slab_eV": {"rev-vdW-DF2": 5.23, "r²SCAN+rVV10": 5.14, "optB88-vdW": 5.24, "BEEF-vdW": 5.14}, "tilt_of_each_tail_degrees": [88, 31], "thickness_Å": 3.9, "each_molecule's_bonds_to_the_face_Å": ["C–Co 1.99, C–Co 2.03, C–Co 2.04, S–Co 2.25, S–Co 2.25, C–Co 2.31, C–Co 2.33, C–Co 2.39, C–Co 2.41, S–Co 2.56", "S–Co 2.24, S–Co 2.24, S–Co 2.31"], "packings_relaxed_with_the_potential": 52, "doubts": ["Some of these results are doubtful; see the notes after them."], "notes_on_the_results": {"doubts": ["A ring has leant over, and binds the metal through its own carbons, so its values are unlike an upright layer's, which in BEEF-vdW is often the lower."]}}], "between_the_densities": {"molecules_per_nm²_with_the_lowest_energy_per_molecule": {"rev-vdW-DF2": 3.17, "r²SCAN+rVV10": 3.17, "optB88-vdW": 3.17, "BEEF-vdW": 3.17}, "one_density_is_within_0.05_eV_of_the_lowest_in_every_method": true, "energy_of_each_added_molecule_eV": {"from 3.17 to 3.81 per nm²": {"rev-vdW-DF2": -0.5, "r²SCAN+rVV10": 0.4, "optB88-vdW": -0.4, "BEEF-vdW": 0.7}, "from 3.81 to 4.76 per nm²": {"rev-vdW-DF2": -1.2, "r²SCAN+rVV10": -1.9, "optB88-vdW": -2.0, "BEEF-vdW": -2.4}}, "note": "An added molecule's energy is a small difference between two layers, which magnifies their errors several times."}, "structure_of_one_layer": {"molecules_per_nm²": 4.76, "cell_Å": [[-1.232, 6.4, 0.0], [-6.158, -2.133, 0.0], [0.0, 0.0, 30.0]], "atoms_Å": ["Co -4.93 1.42 1.00 held", "Co -3.69 0.71 3.00 held", "Co -4.94 1.43 5.01", "Co -3.70 0.71 6.93", "Co -6.16 3.56 1.00 held", "Co -4.93 2.84 3.00 held", "Co -6.15 3.56 5.03", "Co -4.97 2.82 7.01", "Co -2.46 1.42 1.00 held", "Co -1.23 0.71 3.00 held", "Co -2.46 1.43 5.03", "Co -1.28 0.68 6.99", "Co -3.69 3.56 1.00 held", "Co -2.46 2.84 3.00 held", "Co -3.70 3.55 5.06", "Co -2.44 2.83 7.00", "Co -3.69 -0.71 1.00 held", "Co -3.69 4.98 3.00 held", "Co -3.70 -0.72 5.03", "Co -3.69 5.02 6.99", "Co -6.16 -0.71 1.00 held", "Co -4.93 -1.42 3.00 held", "Co -6.16 -0.71 5.05", "Co -4.91 -1.43 7.01", "Co -1.23 3.56 1.00 held", "Co -6.16 0.71 3.00 held", "Co -1.23 3.55 5.03", "Co -6.15 0.75 6.99", "Co -2.46 5.69 1.00 held", "Co -1.23 4.98 3.00 held", "Co -2.47 5.69 5.01", "Co -1.23 4.97 6.93", "S -6.28 -0.65 8.65", "C -6.63 -0.11 10.32", "C -6.59 1.25 10.65", "C -6.77 1.62 11.98", "C -6.98 0.66 12.97", "C -7.04 -0.70 12.62", "C -6.86 -1.09 11.29", "H -6.42 1.99 9.87", "H -6.74 2.68 12.25", "H -7.12 0.96 14.01", "H -7.22 -1.46 13.39", "H -6.89 -2.14 11.01", "S -3.74 3.63 8.66", "C -4.09 4.15 10.34", "C -3.84 3.24 11.37", "C -4.11 3.60 12.69", "C -4.63 4.87 12.97", "C -4.87 5.77 11.94", "C -4.59 5.43 10.62", "H -3.42 2.26 11.13", "H -3.91 2.89 13.49", "H -4.86 5.14 14.01", "H -5.29 6.76 12.16", "H -4.75 6.14 9.80"]}, "run_times": ["rev-vdW-DF2 relaxation of a molecule in VASP, with the learned potential PET-MAD-S choosing the steps (13 atoms): 258 s on 32 vCPUs (AMD EPYC).", "single points of a molecule in VASP, in rev-vdW-DF2, optB88-vdW, BEEF-vdW (13 atoms): 193 s on 32 vCPUs (AMD EPYC).", "single points of a molecule in VASP, in r²SCAN+rVV10 (13 atoms): 223 s on 32 vCPUs (AMD EPYC).", "rev-vdW-DF2 relaxation of a molecule in VASP, with the learned potential PET-MAD-S choosing the steps (2 atoms): 160 s on 8 vCPUs (AMD EPYC).", "single points of a molecule in VASP, in rev-vdW-DF2, optB88-vdW, BEEF-vdW (2 atoms): 206 s on 8 vCPUs (AMD EPYC).", "single points of a molecule in VASP, in r²SCAN+rVV10 (2 atoms): 183 s on 8 vCPUs (AMD EPYC).", "search over packings with the learned potential PET-MAD-S and D3, 5 runs (56 to 72 atoms): 265 to 666 s each on 32 vCPUs (AMD EPYC).", "rev-vdW-DF2 relaxation in VASP, with the learned potential PET-MAD-S choosing the steps, 10 runs (56 to 72 atoms): 2,934 to 32,437 s each on 32 vCPUs (AMD EPYC, Intel Xeon).", "rev-vdW-DF2 relaxation in VASP, with the learned potential PET-MAD-S choosing the steps, 17 runs (24 to 48 atoms): 2,000 to 32,454 s each on 16 vCPUs (AMD EPYC, Intel Xeon).", "single points in VASP, in rev-vdW-DF2, optB88-vdW, BEEF-vdW, with spin, 14 runs (32 to 72 atoms): 3,494 to 8,744 s each on 32 vCPUs (AMD EPYC, Intel Xeon).", "single points in VASP, in r²SCAN+rVV10, with spin, 6 runs (32 to 72 atoms): 7,729 to 33,003 s each on 32 vCPUs (AMD EPYC).", "search over packings with the learned potential PET-MAD-S and D3, 2 runs (36 atoms): 172 to 193 s each on 16 vCPUs (AMD EPYC)."]}